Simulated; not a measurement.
{"material": "I4/mcm Ir₃Si(001) on Pnma Sr₃SiO(010)", "family": "metals on semiconductors and insulators", "design": {"substrate": "Sr3SiO", "film": "Ir3Si", "fit": 1}, "method": "One abrupt interface between two stoichiometric slabs in vacuum, at 0 K, with the film strained to the substrate. Indices are on the axes of each space group's standard setting. Each crystal was relaxed beforehand in r²SCAN+rVV10 in VASP. The learned potential PET-MAD ranked its faces and endings, and with D3 chose the arrangement, and but for magnetic metals and some other magnets set the film's thinning and inner displacements and each slab's far face, which DFT holds as they are. r²SCAN+rVV10 in our DFT code (PAW, 480 eV, dipole correction) relaxed up to 6 Å on each side of the interface, and the same atoms of each slab alone, for up to three pairs of endings. The values are those of the pair with the highest work of separation less the cost of its two cuts, which is the potential's less what the bare slabs gain in DFT. Band edges are those of the unstrained bulk crystals in HSE06, plus any spin–orbit shift from r²SCAN in VASP, lined up by the atoms' potentials in each slab's middle, and followed to the interface along any field there.", "check_against_measurements": {"summary": "The barriers were compared with published measurements on 249 pairs, whatever face was measured and with a pair's two barriers related by its measured gap, and were 0.45 eV off for electrons and 0.53 for holes (root mean square), with the largest misses on wide gaps. Their differences between two substrates under one metal beat predicting none, though for electrons only narrowly without the gaps of over 5 eV, but those between two metals on one substrate didn't: they were 0.44 eV off against 0.38, though 70% of those measured at 0.2 eV or more had the right sign. The works were compared with those of 62 pairs, mostly from liquid drops on ceramics or glass and then raised by 28% (the median by which the solid metals' calculated surface energies exceed their liquids' measured surface tensions), and were 0.76 J/m² too high on average, most of all on nitrides, SiC and diamond, and their differences were worse than predicting none (1.04 against 0.54 J/m²). The dipole is unchecked. Where two metals' barriers were calculated to differ by 0.65 eV or more, the measured difference was typically a third of that, so a ranking of metals is the calculation's, and may not hold in real contacts. The 25 electron barriers that were calculated at 0.6 eV or less, with 1.5 eV or more for holes, were 0.5 eV too low on average. About a fifth of the library was added after this comparison: most of its magnets, ordered alloys and semimetals, every crystal of over 24 atoms, and those with Pr, Nd or a noble gas. Eleven electron barriers with those metals, seven of them Cr's, were then 0.77 eV off, or 0.43 without Cr on BN, which was 2.2 eV too low. Three more were stopped unfinished.", "properties": {"electron barrier": {"bar": "missed, with an error in a change of substrate of 0.63 eV, against a bar of 0.40 and 1.31 for predicting no change", "least_change_taken_as_resolved": "0.65 eV"}, "hole barrier": {"bar": "missed, with an error in a change of substrate of 0.80 eV, against a bar of 0.40 and 1.71 for predicting no change", "least_change_taken_as_resolved": "0.8 eV"}}, "failed": {"a barrier's change between two metals on one substrate": "an error of 0.44 eV, against a bar of 0.40 and 0.38 for predicting no change", "work of separation": "an error in a change of 1.04 J/m², against a bar of 0.45 and 0.54 for predicting no change"}}, "known_limit": "Against measurements of liquid metals on crystals with a gap, this method's works of separation did worse than predicting no change. They are those of ideal, clean faces, and can be many times the measured ones, above all on diamond, SiC and nitrides.", "warnings": ["Nothing tests how far the two crystals would react in time, or whether this interface could be grown. Other faces, endings or oxygen contents can give very different values."], "caution": "Some of these results are doubtful; see the notes after them.", "substrate": {"formula": "Sr3SiO", "space_group": "Pnma", "lattice_lengths_A": [7.107, 10.057, 7.12], "face": "(010)", "cells_in_the_ending": 1, "outer_planes_before_relaxing": "Sr₂O, Sr₂Si₂ at 2.5 Å (the cut goes through a plane of Sr₄O₂, and leaves it partly filled, with Sr₂O)", "on_the_relaxed_bare_face": "each element's outermost atom lies at a depth of 0.0 Å for Sr, 0.2 Å for O and 2.9 Å for Si", "hse06_gap_eV": 0.68, "r2scan_rvv10_gap_without_spin_orbit_coupling_eV": 0.47, "spin_orbit_coupling_included": true, "bare_ionisation_energy_eV": 2.45, "bare_electron_affinity_eV": 1.76}, "film": {"formula": "Ir3Si", "space_group": "I4/mcm", "lattice_lengths_A": [5.228, 5.228, 7.962], "face": "(001)", "cells_in_the_ending": 1, "outer_planes_before_relaxing": "Ir₄, Ir₂Si₂ at 2.0 Å", "on_the_relaxed_bare_face": "each element's outermost atom lies at a depth of 0.0 Å for Ir and 2.0 Å for Si", "note": "The lattice lengths are the unstrained crystal's, and the bare levels the strained film's.", "bare_work_function_eV": 5.44}, "fit": "2 cells of Ir₃Si(001) on 1 of Sr₃SiO(010), with [1-10] along [100], in 50.6 Å² and 98 atoms; the film is strained by −3.7% and −3.9% in the plane and +2.9% along its normal", "values": {"electron_barrier_eV": 0.75, "hole_barrier_eV": -0.06, "work_of_separation_J_per_m2": 1.75, "shortest_distance_across_A": 1.96, "interface_dipole_eV": 2.94}, "standard_errors": {"work_of_separation_J_per_m2": 0.07, "electron_barrier_eV": 0.2, "hole_barrier_eV": 0.2, "interface_dipole_eV": 0.3, "shortest_distance_across_A": 0.15}, "definitions": {"electron_barrier_eV": "The substrate's conduction edge less the Fermi level.", "hole_barrier_eV": "The Fermi level less the substrate's valence edge.", "work_of_separation_J_per_m2": "The energy to part the interface into two relaxed slabs, with the film still strained.", "shortest_distance_across_A": "The shortest distance between an atom of the substrate and one of the film.", "interface_dipole_eV": "How far joining raises the film's levels against the substrate's, from where a common vacuum level puts them.", "standard_errors": "Rough allowances for tied endings, a field in a slab, charge in r²SCAN's bands or a semimetal's gap on the k-mesh. They aren't statistical, and leave out the method's own error."}, "search": ["the learned potential PET-MAD, with D3's dispersion, relaxed 32 placings of 2 pairs of endings, and has a work of separation of 1.63 J/m² for this one", "Sr₃SiO ends, before relaxing and in one cell of its face, in Sr₂O, Sr₂Si₂ at 2.5 Å (the cut goes through a plane of Sr₄O₂, and leaves it partly filled, with Sr₂O)", "Ir₃Si ends, before relaxing and in one cell of its face, in Ir₄, Ir₂Si₂ at 2.0 Å"], "other_endings": ["in the same DFT with Ir₃Si ending in Ir₂Si₂, Ir₄ at 2.0 Å, which ranks 0.10 J/m² behind: electron barrier 0.73 eV, hole barrier −0.05 eV, dipole +2.49 eV and work of separation 1.61 J/m², with a bare work function of 4.98 eV for Ir₃Si and Si–O nearest across (its joined cell's furthest atom, of Si, moved 1.75 Å; less sure, for charge in r²SCAN's own bands, a negative barrier, states deep in a bare slab's gap, a rearranged joined cell, a rearranged bare slab and the start of a reaction or of mixing)", "another pair of endings ties with the first, in this ranking or in the potential's alone, so its values could have come first"], "bonding": "shortest distance across 1.96 Å (Ir–O, the film's atom first); contacts within 1.17 times their covalent radii and 0.7 Å of both atoms' shortest: Ir–O 2.0 per nm² at 1.96 Å, Ir–Sr 13.8 per nm² at 2.94–3.60 Å", "structure": {"cell_A": [[7.107, 0.0, 0.0], [0.0, 7.12, 0.0], [0.0, 0.0, 51.2]], "symbols": "O Sr Sr Sr Sr Si Si Sr Sr O O Sr Sr Sr Sr Si Si Sr Sr O O Sr Sr Sr Sr Si Si Sr Sr O O Sr Sr Sr Sr Si Si Sr Sr O O Sr Sr Sr Sr Si Si Sr Sr O Ir Ir Si Si Ir Ir Ir Ir Ir Ir Si Si Ir Ir Ir Ir Ir Ir Si Si Ir Ir Ir Ir Ir Ir Si Si Ir Ir Ir Ir Ir Ir Si Si Ir Ir Ir Ir Ir Ir Si Si Ir Ir Ir Ir", "substrate_atoms": 50, "positions_from_the_learned_potential_A": [[3.63, 3.91, 6.68], [2.03, 5.37, 6.93], [5.49, 5.0, 6.88], [7.01, 0.6, 8.99], [3.47, 2.8, 8.72], [3.83, 6.9, 9.02], [0.22, 3.66, 9.05], [5.52, 5.11, 11.15], [1.99, 5.5, 11.13], [0.02, 0.05, 11.46], [3.57, 3.51, 11.53], [1.6, 1.99, 11.81], [5.12, 1.58, 11.8], [0.04, 6.72, 14.0], [3.6, 3.96, 14.0], [3.44, 0.02, 14.0], [6.99, 3.54, 14.0], [5.15, 1.6, 16.23], [1.6, 1.96, 16.23], [3.55, 3.56, 16.52], [0.0, 0.0, 16.52], [1.95, 5.52, 16.81], [5.51, 5.16, 16.81], [7.06, 0.4, 19.03], [3.51, 3.16, 19.03], [3.67, 7.1, 19.03], [0.12, 3.58, 19.03], [5.51, 5.16, 21.26], [1.95, 5.52, 21.26], [0.0, 0.0, 21.55], [3.55, 3.56, 21.55], [1.6, 1.96, 21.84], [5.15, 1.6, 21.84], [0.04, 6.72, 24.06], [3.6, 3.96, 24.06], [3.44, 0.02, 24.06], [6.99, 3.54, 24.06], [5.22, 1.7, 26.41], [1.69, 1.86, 26.36], [3.54, 3.57, 26.52], [7.09, 7.1, 26.63], [1.85, 5.4, 26.85], [5.39, 5.22, 26.92], [7.08, 0.32, 29.25], [3.35, 3.14, 29.43], [3.58, 0.08, 28.72], [0.12, 3.49, 28.77], [6.43, 3.77, 31.68], [3.3, 6.29, 31.61], [3.97, 3.92, 31.59], [1.94, 0.33, 44.45], [1.94, 3.9, 44.44], [0.17, 2.12, 44.52], [3.72, 2.11, 44.52], [0.16, 7.01, 42.4], [3.72, 0.78, 42.4], [2.39, 5.68, 42.4], [1.5, 2.11, 42.41], [1.94, 3.89, 40.38], [1.94, 0.34, 40.38], [3.72, 2.12, 40.37], [0.16, 2.11, 40.37], [3.72, 7.02, 38.33], [0.16, 0.79, 38.33], [2.39, 2.11, 38.35], [1.5, 5.67, 38.31], [1.92, 0.39, 36.28], [2.01, 3.8, 36.29], [0.16, 2.14, 36.27], [3.75, 2.2, 36.26], [0.11, 7.0, 34.21], [3.67, 0.89, 34.27], [2.38, 5.62, 34.36], [1.42, 2.16, 34.18], [5.49, 3.89, 44.45], [5.5, 0.34, 44.44], [3.72, 5.68, 44.52], [0.16, 5.67, 44.52], [3.72, 3.45, 42.4], [0.16, 4.34, 42.4], [5.94, 2.12, 42.4], [5.05, 5.67, 42.41], [5.49, 0.33, 40.38], [5.49, 3.9, 40.38], [0.16, 5.68, 40.37], [3.72, 5.67, 40.37], [0.17, 3.45, 38.34], [3.72, 4.34, 38.35], [5.94, 5.68, 38.33], [5.05, 2.11, 38.35], [5.47, 3.87, 36.34], [5.48, 0.35, 36.29], [3.71, 5.69, 36.33], [0.17, 5.83, 36.32], [3.6, 3.38, 33.43], [0.14, 4.4, 34.45], [5.85, 2.18, 34.28], [4.97, 5.61, 34.31]], "relaxed_positions_A": [[3.63, 3.91, 6.68], [2.03, 5.37, 6.93], [5.49, 5.0, 6.88], [7.01, 0.6, 8.99], [3.47, 2.8, 8.72], [3.83, 6.9, 9.02], [0.22, 3.66, 9.05], [5.52, 5.11, 11.15], [1.99, 5.5, 11.13], [0.02, 0.05, 11.46], [3.57, 3.51, 11.53], [1.6, 1.99, 11.81], [5.12, 1.58, 11.8], [0.04, 6.72, 14.0], [3.6, 3.96, 14.0], [3.44, 0.02, 14.0], [6.99, 3.54, 14.0], [5.15, 1.6, 16.23], [1.6, 1.96, 16.23], [3.55, 3.56, 16.52], [0.0, 0.0, 16.52], [1.95, 5.52, 16.81], [5.51, 5.16, 16.81], [7.06, 0.4, 19.03], [3.51, 3.16, 19.03], [3.67, 7.1, 19.03], [0.12, 3.58, 19.03], [5.51, 5.16, 21.26], [1.95, 5.52, 21.26], [0.0, 0.0, 21.55], [3.55, 3.56, 21.55], [1.6, 1.96, 21.84], [5.15, 1.6, 21.84], [0.04, 6.72, 24.06], [3.6, 3.96, 24.06], [3.44, 0.02, 24.06], [6.99, 3.54, 24.06], [5.27, 1.75, 26.4], [1.74, 1.8, 26.35], [3.52, 3.57, 26.53], [7.08, 7.09, 26.62], [1.79, 5.33, 26.79], [5.31, 5.28, 26.84], [7.1, 0.25, 29.19], [3.36, 3.19, 29.44], [3.54, 0.07, 28.69], [0.03, 3.45, 28.7], [6.48, 3.73, 31.68], [3.46, 6.38, 31.64], [4.02, 3.96, 31.61], [1.95, 0.35, 44.47], [1.95, 3.92, 44.47], [0.17, 2.14, 44.54], [3.72, 2.13, 44.54], [0.17, 7.03, 42.43], [3.73, 0.8, 42.43], [2.39, 5.7, 42.42], [1.5, 2.13, 42.43], [1.95, 3.91, 40.4], [1.95, 0.36, 40.4], [3.72, 2.13, 40.39], [0.17, 2.13, 40.39], [3.72, 7.01, 38.36], [0.17, 0.81, 38.31], [2.41, 2.12, 38.36], [1.49, 5.67, 38.32], [1.96, 0.38, 36.27], [2.04, 3.79, 36.22], [0.19, 2.14, 36.25], [3.77, 2.21, 36.28], [0.11, 7.02, 34.22], [3.62, 0.94, 34.26], [2.38, 5.66, 34.35], [1.36, 2.17, 34.12], [5.5, 3.91, 44.47], [5.5, 0.36, 44.47], [3.73, 5.7, 44.54], [0.17, 5.69, 44.54], [3.72, 3.47, 42.43], [0.17, 4.36, 42.43], [5.95, 2.14, 42.42], [5.06, 5.69, 42.43], [5.5, 0.35, 40.4], [5.5, 3.92, 40.4], [0.17, 5.69, 40.39], [3.73, 5.69, 40.39], [0.18, 3.44, 38.31], [3.72, 4.35, 38.37], [5.96, 5.69, 38.32], [5.04, 2.12, 38.36], [5.48, 3.89, 36.31], [5.45, 0.36, 36.27], [3.71, 5.68, 36.35], [0.18, 5.84, 36.33], [3.59, 3.45, 33.45], [0.14, 4.45, 34.42], [5.82, 2.21, 34.3], [4.99, 5.67, 34.33]], "largest_force_eV_per_A": 0.066}, "notes_on_the_results": {"warnings": ["Alone, the slab of Sr₃SiO has states deep in its gap, as a face that isn't fully reconstructed does. Its bare levels, the dipole and the work may therefore be far from a real surface's, and so may the line-up where the crystals hardly bond.", "The Fermi level has reached r²SCAN's own valence band, whose carriers hold it back, so the barriers are less sure. The edges are read just behind the relaxed atoms.", "A negative barrier's size isn't reliable, since the edges were corrected after the charge had settled, and the k-mesh misses the band's extremum. It means that there is little or no barrier, and that the other is about the gap.", "The joined cell has rearranged, moving an atom of Sr in Sr₃SiO by 1.8 Å, and another search could end elsewhere.", "Alone, the slab of Sr₃SiO has rearranged, moving an atom of Sr by 1.7 Å, much as in the joined cell. Its bare levels are that slab's, and the work is measured against it."]}, "run_times": ["structure search with the learned potential PET-MAD and D3 (98 atoms): 250 s on 16 vCPUs (Intel Xeon).", "r²SCAN+rVV10 potentials and edges of a bulk crystal in our DFT code (20 atoms): 8 s on 16 vCPUs (AMD EPYC).", "HSE06 band edges of a bulk crystal in our DFT code (20 atoms): 11 s on 60 vCPUs (AMD EPYC).", "r²SCAN+rVV10 relaxation of a slab in our DFT code, 4 runs (48 to 98 atoms): 76 to 474 s each on 16 vCPUs (Intel Xeon).", "r²SCAN+rVV10 single point of a slab in our DFT code, 2 runs (98 atoms): 320 to 499 s each on 60 vCPUs (Intel Xeon).", "r²SCAN+rVV10 relaxation of a slab in our DFT code (50 atoms): 338 s on 16 vCPUs (Intel Xeon).", "r²SCAN+rVV10 single point of a slab in our DFT code (50 atoms): 278 s on 16 vCPUs (Intel Xeon).", "r²SCAN+rVV10 single point of a slab in our DFT code, 2 runs (48 atoms): 70 to 106 s each on 16 vCPUs (Intel Xeon)."]}